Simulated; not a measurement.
{"material": "R-3m YOF(0001) on Fdd2 PtF₄(110)", "family": "junctions of semiconductors and insulators", "design": {"substrate": "PtF4", "film": "YOF", "fit": 1}, "method": "One abrupt interface between two stoichiometric slabs in vacuum, at 0 K, with the film strained to the substrate. Indices are on the axes of each space group's standard setting. Each crystal was relaxed beforehand in r²SCAN+rVV10 in VASP. The learned potential PET-MAD ranked its faces and endings, and with D3 chose the arrangement, and but for magnetic metals and some other magnets set the film's thinning and inner displacements and each slab's far face, which DFT holds as they are. r²SCAN+rVV10 in our DFT code (PAW, 480 eV, dipole correction) relaxed up to 6 Å on each side of the interface, and the same atoms of each slab alone, for up to three pairs of endings. The values are those of the pair with the highest work of separation less the cost of its two cuts, which is the potential's less what the bare slabs gain in DFT. Band edges are those of the unstrained bulk crystals in HSE06, plus any spin–orbit shift from r²SCAN in VASP, lined up by the atoms' potentials in each slab's middle, and followed to the interface along any field there.", "check_against_measurements": {"summary": "The valence offsets were compared with published measurements on 103 pairs, whatever face was measured, and the conduction offsets on 40, many of them derived from measured gaps. They were 0.91 and 0.93 eV off (root mean square). Half of the valence offsets were within 0.38 eV, but 19 missed by over 1 eV, and the worst by 3.9 eV. Sorted afterwards, those with a face that is said to be made neutral by a partly filled plane, or with a warning of a field, did no better than predicting no change, and those with a gap of over 6 eV were about 1.2 eV off. The work and the dipole are unchecked. About a fifth of the library was added after this comparison: most of its magnets, ordered alloys and semimetals, every crystal of over 24 atoms, and those with Pr, Nd or a noble gas.", "properties": {"valence offset": {"bar": "missed, with a mean error in a change of 0.92 eV, against a bar of 0.35 and 1.76 for predicting no change", "least_change_taken_as_resolved": "0.95 eV"}, "conduction offset": {"bar": "missed, with a mean error in a change of 0.70 eV, against a bar of 0.35 and 1.42 for predicting no change", "least_change_taken_as_resolved": "0.95 eV"}}}, "known_limit": "Our DFT code often warns that a k-mesh, which is shifted off Γ, lacks the crystal's symmetry. For 107 bulk crystals with that warning, the HSE06 gaps were within 0.1 eV of VASP's. Its effect on the slabs is untested.", "warnings": ["Nothing tests how far the two crystals would react in time, or whether this interface could be grown. Other faces, endings or oxygen contents can give very different values."], "caution": "Some of these results are doubtful; see the notes after them.", "substrate": {"formula": "PtF4", "space_group": "Fdd2", "lattice_lengths_A": [9.236, 9.595, 5.534], "face": "(110)", "cells_in_the_ending": 1, "outer_planes_before_relaxing": "F, F at 0.6 Å, Pt₂F₂ at 1.8 Å, F₂ at 2.2 Å (the cut goes through a plane of F₂, and leaves it partly filled, with F)", "on_the_relaxed_bare_face": "each element's outermost atom lies at a depth of 0.0 Å for F and 1.9 Å for Pt", "hse06_gap_eV": 3.3, "r2scan_rvv10_gap_without_spin_orbit_coupling_eV": 1.82, "spin_orbit_coupling_included": true, "bare_ionisation_energy_eV": 9.99, "bare_electron_affinity_eV": 6.69}, "film": {"formula": "YOF", "space_group": "R-3m", "lattice_lengths_A": [3.786, 3.786, 18.832], "face": "(0001)", "cells_in_the_ending": 1, "outer_planes_before_relaxing": "F, Y at 1.0 Å, O at 1.6 Å", "on_the_relaxed_bare_face": "each element's outermost atom lies at a depth of 0.0 Å for F, 1.1 Å for Y and 1.7 Å for O", "note": "The lattice lengths are the unstrained crystal's, and the bare levels the strained film's.", "hse06_gap_eV": 6.66, "r2scan_rvv10_gap_without_spin_orbit_coupling_eV": 5.47, "spin_orbit_coupling_included": true, "bare_ionisation_energy_eV": 7.58, "bare_electron_affinity_eV": 0.92}, "fit": "6 cells of YOF(0001) on 2 of PtF₄(110), with [10-10] along [1-10], in 73.7 Å² and 228 atoms; the film is strained by +1.6% and −2.6% in the plane and +0.7% along its normal", "values": {"valence_offset_eV": 0.58, "conduction_offset_eV": 3.94, "work_of_separation_J_per_m2": 0.61, "shortest_distance_across_A": 2.0, "interface_dipole_eV": -1.83, "alignment": "staggered (type II), with the lower conduction edge in PtF₄ and the higher valence edge in YOF"}, "standard_errors": {}, "definitions": {"valence_offset_eV": "The film's valence edge less the substrate's.", "conduction_offset_eV": "The film's conduction edge less the substrate's.", "work_of_separation_J_per_m2": "The energy to part the interface into two relaxed slabs, with the film still strained.", "shortest_distance_across_A": "The shortest distance between an atom of the substrate and one of the film.", "interface_dipole_eV": "How far joining raises the film's levels against the substrate's, from where a common vacuum level puts them."}, "search": ["the learned potential PET-MAD, with D3's dispersion, relaxed 32 placings, and has a work of separation of 0.64 J/m² for this one", "PtF₄ ends, before relaxing and in one cell of its face, in F, F at 0.6 Å, Pt₂F₂ at 1.8 Å, F₂ at 2.2 Å (the cut goes through a plane of F₂, and leaves it partly filled, with F)", "YOF ends, before relaxing and in one cell of its face, in F, Y at 1.0 Å, O at 1.6 Å"], "other_endings": [], "bonding": "shortest distance across 2.00 Å (F–Pt, the film's atom first); contacts within 1.17 times their covalent radii and 0.7 Å of both atoms' shortest: F–Pt 1.4 per nm² at 2.00 Å, Y–F 5.4 per nm² at 2.28–2.47 Å", "structure": {"cell_A": [[0.0, 6.659, 0.0], [-11.067, 0.0, 0.0], [0.0, 0.0, 53.76]], "symbols": "F F F F Pt Pt F F F F F F F F Pt Pt F F F F F F F F Pt Pt F F F F F F F F Pt Pt F F F F F F F F Pt Pt F F F F F F F F Pt Pt F F F F F F F F Pt Pt F F F F F F F F Pt Pt F F F F F F F F Pt Pt F F F F F F F F Pt Pt F F F F F F F F Pt Pt F F F F F F F F Pt Pt F F F F F Y O O Y F F Y O O Y F F Y O O Y F F Y O O Y F F Y O O Y F F Y O O Y F F Y O O Y F F Y O O Y F F Y O O Y F F Y O O Y F F Y O O Y F F Y O O Y F F Y O O Y F F Y O O Y F F Y O O Y F F Y O O Y F F Y O O Y F F Y O O Y F", "substrate_atoms": 120, "positions_from_the_learned_potential_A": [[-1.41, 5.76, 7.17], [-2.29, 2.82, 7.24], [-0.11, 0.72, 8.85], [-2.84, 0.7, 8.79], [-2.76, 2.65, 9.01], [-1.37, 6.0, 9.03], [-2.84, 4.6, 9.21], [-0.09, 4.63, 9.22], [-1.69, 2.45, 10.55], [-4.15, 2.5, 10.55], [-1.44, 6.28, 11.04], [-4.26, 6.31, 11.11], [-2.88, 4.17, 12.26], [-0.09, 4.18, 12.2], [-0.02, 6.12, 12.46], [-4.15, 2.81, 12.48], [-0.09, 1.42, 12.69], [-2.87, 1.46, 12.77], [-4.29, 5.94, 13.85], [-1.5, 5.94, 13.86], [-4.27, 3.15, 14.42], [-1.52, 3.16, 14.42], [-0.14, 0.99, 15.54], [-2.89, 1.0, 15.54], [-2.8, 2.95, 15.8], [-1.41, 6.28, 15.8], [-2.89, 4.9, 16.06], [-0.14, 4.91, 16.06], [-1.52, 2.74, 17.18], [-4.27, 2.74, 17.19], [-1.5, 6.61, 17.74], [-4.29, 6.62, 17.75], [-2.9, 4.44, 18.86], [-0.12, 4.45, 18.87], [-0.03, 6.4, 19.13], [-4.18, 3.08, 19.13], [-0.12, 1.7, 19.39], [-2.9, 1.71, 19.39], [-4.29, 6.19, 20.5], [-1.5, 6.2, 20.51], [-4.27, 3.41, 21.07], [-1.52, 3.41, 21.08], [-0.09, 1.17, 22.29], [-2.85, 1.24, 22.22], [-2.79, 3.19, 22.45], [-1.4, 6.49, 22.47], [-2.89, 5.13, 22.7], [-0.14, 5.12, 22.7], [-1.52, 2.99, 23.83], [-4.21, 3.0, 23.88], [-1.45, 0.04, 24.44], [-4.32, 0.3, 24.37], [-2.87, 4.77, 25.68], [-0.06, 4.64, 26.04], [-0.07, 6.62, 25.94], [-4.19, 3.42, 25.82], [-0.16, 1.91, 25.88], [-2.98, 2.0, 26.22], [-6.53, 6.65, 27.5], [-4.4, 3.83, 27.66], [-6.94, 5.76, 7.17], [-7.83, 2.82, 7.24], [-5.64, 0.72, 8.85], [-8.38, 0.7, 8.79], [-8.3, 2.65, 9.01], [-6.9, 6.0, 9.03], [-8.37, 4.6, 9.21], [-5.62, 4.63, 9.22], [-7.22, 2.45, 10.55], [-9.69, 2.5, 10.55], [-6.97, 6.28, 11.04], [-9.8, 6.31, 11.11], [-8.42, 4.17, 12.26], [-5.62, 4.18, 12.2], [-5.55, 6.12, 12.46], [-9.68, 2.81, 12.48], [-5.63, 1.42, 12.69], [-8.41, 1.46, 12.77], [-9.82, 5.94, 13.85], [-7.04, 5.94, 13.86], [-9.8, 3.15, 14.42], [-7.05, 3.16, 14.42], [-5.67, 0.99, 15.54], [-8.42, 1.0, 15.54], [-8.33, 2.95, 15.8], [-6.95, 6.28, 15.8], [-8.42, 4.9, 16.06], [-5.67, 4.91, 16.06], [-7.05, 2.74, 17.18], [-9.8, 2.74, 17.19], [-7.04, 6.61, 17.74], [-9.82, 6.62, 17.75], [-8.44, 4.44, 18.86], [-5.65, 4.45, 18.87], [-5.56, 6.4, 19.13], [-9.71, 3.08, 19.13], [-5.65, 1.7, 19.39], [-8.44, 1.71, 19.39], [-9.82, 6.19, 20.5], [-7.04, 6.2, 20.51], [-9.8, 3.41, 21.07], [-7.05, 3.41, 21.08], [-5.66, 1.27, 22.2], [-8.41, 1.31, 22.25], [-8.32, 3.27, 22.46], [-6.94, 6.58, 22.45], [-8.42, 5.21, 22.69], [-5.66, 5.23, 22.67], [-7.03, 3.13, 23.81], [-9.77, 3.22, 23.88], [-7.02, 0.19, 24.34], [-9.82, 6.51, 24.55], [-8.29, 4.49, 25.98], [-5.55, 4.83, 25.52], [-5.44, 0.13, 25.89], [-9.65, 3.21, 25.87], [-5.64, 2.09, 26.1], [-8.4, 1.82, 25.81], [-9.95, 0.03, 27.42], [-9.63, 2.99, 27.76], [-2.75, 0.4, 46.59], [-0.91, 1.46, 45.51], [-0.91, 5.93, 44.93], [-0.91, 1.44, 43.24], [-10.13, 2.58, 42.68], [-2.75, 0.34, 41.6], [-2.75, 2.54, 40.25], [-2.76, 0.32, 39.19], [-0.91, 1.45, 38.63], [-2.76, 0.31, 36.91], [-0.91, 1.45, 36.34], [-0.91, 5.89, 35.28], [-0.91, 1.4, 33.93], [-10.13, 2.49, 32.81], [-2.78, 0.32, 32.29], [-2.74, 2.49, 30.59], [-2.74, 0.28, 30.0], [-0.97, 1.29, 28.85], [-6.44, 0.4, 46.59], [-4.6, 1.46, 45.51], [-4.6, 5.93, 44.93], [-4.6, 1.44, 43.24], [-2.76, 2.58, 42.68], [-6.44, 0.34, 41.6], [-6.44, 2.54, 40.25], [-6.44, 0.32, 39.19], [-4.6, 1.45, 38.63], [-6.44, 0.31, 36.91], [-4.6, 1.45, 36.34], [-4.6, 5.89, 35.28], [-4.61, 1.4, 33.93], [-2.77, 2.51, 32.83], [-6.43, 0.27, 32.26], [-6.4, 2.43, 30.57], [-6.43, 0.22, 29.85], [-4.52, 1.3, 28.94], [-4.6, 3.73, 46.59], [-2.76, 4.79, 45.51], [-2.75, 2.6, 44.93], [-2.76, 4.77, 43.24], [-0.91, 5.91, 42.68], [-4.6, 3.67, 41.6], [-4.6, 5.87, 40.25], [-4.6, 3.65, 39.19], [-2.76, 4.78, 38.63], [-4.6, 3.64, 36.91], [-2.76, 4.78, 36.34], [-2.75, 2.56, 35.28], [-2.76, 4.74, 33.93], [-0.9, 5.85, 32.85], [-4.6, 3.62, 32.28], [-4.58, 5.76, 30.56], [-4.6, 3.58, 29.93], [-2.57, 4.82, 28.98], [-10.13, 0.4, 46.59], [-8.29, 1.46, 45.51], [-8.29, 5.93, 44.93], [-8.29, 1.44, 43.24], [-6.45, 2.58, 42.68], [-10.13, 0.34, 41.6], [-10.13, 2.54, 40.25], [-10.13, 0.32, 39.19], [-8.29, 1.45, 38.63], [-10.13, 0.31, 36.91], [-8.29, 1.45, 36.34], [-8.29, 5.89, 35.28], [-8.28, 1.4, 33.92], [-6.44, 2.46, 32.78], [-10.11, 0.31, 32.29], [-10.19, 2.46, 30.59], [-10.13, 0.29, 29.91], [-8.26, 1.36, 29.09], [-8.29, 3.73, 46.59], [-6.44, 4.79, 45.51], [-6.44, 2.6, 44.93], [-6.44, 4.77, 43.24], [-4.6, 5.91, 42.68], [-8.29, 3.67, 41.6], [-8.29, 5.87, 40.25], [-8.29, 3.65, 39.19], [-6.44, 4.78, 38.63], [-8.29, 3.64, 36.91], [-6.44, 4.78, 36.34], [-6.44, 2.56, 35.28], [-6.45, 4.72, 33.91], [-4.61, 5.81, 32.8], [-8.29, 3.6, 32.23], [-8.29, 5.79, 30.57], [-8.31, 3.57, 29.92], [-6.49, 4.59, 29.05], [-0.91, 3.73, 46.59], [-10.13, 4.79, 45.51], [-10.13, 2.6, 44.93], [-10.13, 4.77, 43.24], [-8.29, 5.91, 42.68], [-0.91, 3.67, 41.6], [-0.91, 5.87, 40.25], [-0.91, 3.65, 39.19], [-10.13, 4.78, 38.63], [-0.91, 3.64, 36.91], [-10.13, 4.78, 36.34], [-10.13, 2.56, 35.28], [-10.12, 4.73, 33.92], [-8.28, 5.81, 32.78], [-0.91, 3.65, 32.3], [-0.91, 5.86, 30.67], [-0.91, 3.65, 30.02], [-10.21, 4.79, 29.15]], "relaxed_positions_A": [[-1.41, 5.76, 7.17], [-2.29, 2.82, 7.24], [-0.11, 0.72, 8.85], [-2.84, 0.7, 8.79], [-2.76, 2.65, 9.01], [-1.37, 6.0, 9.03], [-2.84, 4.6, 9.21], [-0.09, 4.63, 9.22], [-1.69, 2.45, 10.55], [-4.15, 2.5, 10.55], [-1.44, 6.28, 11.04], [-4.26, 6.31, 11.11], [-2.88, 4.17, 12.26], [-0.09, 4.18, 12.2], [-0.02, 6.12, 12.46], [-4.15, 2.81, 12.48], [-0.09, 1.42, 12.69], [-2.87, 1.46, 12.77], [-4.29, 5.94, 13.85], [-1.5, 5.94, 13.86], [-4.27, 3.15, 14.42], [-1.52, 3.16, 14.42], [-0.14, 0.99, 15.54], [-2.89, 1.0, 15.54], [-2.8, 2.95, 15.8], [-1.41, 6.28, 15.8], [-2.89, 4.9, 16.06], [-0.14, 4.91, 16.06], [-1.52, 2.74, 17.18], [-4.27, 2.74, 17.19], [-1.5, 6.61, 17.74], [-4.29, 6.62, 17.75], [-2.9, 4.44, 18.86], [-0.12, 4.45, 18.87], [-0.03, 6.4, 19.13], [-4.18, 3.08, 19.13], [-0.12, 1.7, 19.39], [-2.9, 1.71, 19.39], [-4.29, 6.19, 20.5], [-1.5, 6.2, 20.51], [-4.27, 3.41, 21.07], [-1.52, 3.41, 21.08], [-0.11, 1.13, 22.33], [-2.86, 1.23, 22.2], [-2.81, 3.18, 22.42], [-1.43, 6.46, 22.47], [-2.93, 5.12, 22.63], [-0.2, 5.07, 22.67], [-1.56, 3.0, 23.81], [-4.31, 2.99, 23.73], [-1.6, -0.03, 24.44], [-4.43, 0.35, 24.17], [-2.99, 4.8, 25.39], [-0.34, 4.6, 26.18], [-0.29, 6.57, 25.96], [-4.24, 3.41, 25.65], [-0.39, 1.83, 25.62], [-3.02, 2.02, 26.0], [-6.33, 6.51, 27.45], [-4.24, 3.88, 27.49], [-6.94, 5.76, 7.17], [-7.83, 2.82, 7.24], [-5.64, 0.72, 8.85], [-8.38, 0.7, 8.79], [-8.3, 2.65, 9.01], [-6.9, 6.0, 9.03], [-8.37, 4.6, 9.21], [-5.62, 4.63, 9.22], [-7.22, 2.45, 10.55], [-9.69, 2.5, 10.55], [-6.97, 6.28, 11.04], [-9.8, 6.31, 11.11], [-8.42, 4.17, 12.26], [-5.62, 4.18, 12.2], [-5.55, 6.12, 12.46], [-9.68, 2.81, 12.48], [-5.63, 1.42, 12.69], [-8.41, 1.46, 12.77], [-9.82, 5.94, 13.85], [-7.04, 5.94, 13.86], [-9.8, 3.15, 14.42], [-7.05, 3.16, 14.42], [-5.67, 0.99, 15.54], [-8.42, 1.0, 15.54], [-8.33, 2.95, 15.8], [-6.95, 6.28, 15.8], [-8.42, 4.9, 16.06], [-5.67, 4.91, 16.06], [-7.05, 2.74, 17.18], [-9.8, 2.74, 17.19], [-7.04, 6.61, 17.74], [-9.82, 6.62, 17.75], [-8.44, 4.44, 18.86], [-5.65, 4.45, 18.87], [-5.56, 6.4, 19.13], [-9.71, 3.08, 19.13], [-5.65, 1.7, 19.39], [-8.44, 1.71, 19.39], [-9.82, 6.19, 20.5], [-7.04, 6.2, 20.51], [-9.8, 3.41, 21.07], [-7.05, 3.41, 21.08], [-5.71, 1.3, 22.1], [-8.42, 1.34, 22.25], [-8.32, 3.29, 22.48], [-6.96, 6.6, 22.43], [-8.41, 5.23, 22.72], [-5.71, 5.23, 22.62], [-7.07, 3.13, 23.86], [-9.76, 3.31, 23.94], [-7.05, 0.28, 24.34], [-10.02, 6.32, 24.65], [-8.59, 4.37, 26.31], [-5.64, 4.83, 25.38], [-5.48, 0.11, 25.73], [-9.97, 3.14, 25.93], [-5.64, 2.05, 26.07], [-8.73, 1.74, 25.86], [-10.15, 0.0, 27.44], [-10.42, 2.73, 27.76], [-2.3, 0.32, 46.33], [-0.45, 1.38, 45.25], [-0.45, 5.85, 44.68], [-0.45, 1.36, 42.99], [-9.68, 2.49, 42.42], [-2.3, 0.26, 41.35], [-2.3, 2.46, 39.99], [-2.3, 0.24, 38.94], [-0.45, 1.37, 38.37], [-2.3, 0.23, 36.65], [-0.45, 1.36, 36.09], [-0.45, 5.81, 35.03], [-0.47, 1.34, 33.65], [-9.7, 2.42, 32.61], [-2.33, 0.21, 32.02], [-2.17, 2.32, 30.24], [-2.38, 0.13, 29.67], [-1.63, 0.21, 27.41], [-5.98, 0.32, 46.33], [-4.14, 1.38, 45.25], [-4.14, 5.85, 44.68], [-4.14, 1.36, 42.99], [-2.3, 2.49, 42.42], [-5.99, 0.26, 41.35], [-5.99, 2.46, 39.99], [-5.99, 0.24, 38.94], [-4.14, 1.37, 38.37], [-5.99, 0.23, 36.65], [-4.14, 1.36, 36.09], [-4.14, 5.81, 35.03], [-4.12, 1.33, 33.67], [-2.28, 2.4, 32.55], [-5.97, 0.19, 32.09], [-5.96, 2.32, 30.42], [-5.99, 0.16, 29.73], [-4.18, 1.24, 28.71], [-4.14, 3.65, 46.33], [-2.3, 4.71, 45.25], [-2.3, 2.52, 44.68], [-2.3, 4.69, 42.99], [-0.45, 5.82, 42.42], [-4.14, 3.59, 41.35], [-4.14, 5.79, 39.99], [-4.14, 3.57, 38.94], [-2.3, 4.7, 38.37], [-4.14, 3.56, 36.65], [-2.3, 4.69, 36.09], [-2.3, 2.48, 35.03], [-2.3, 4.65, 33.67], [-0.47, 5.79, 32.61], [-4.1, 3.51, 32.01], [-4.15, 5.69, 30.34], [-4.13, 3.46, 29.72], [-2.24, 4.6, 28.84], [-9.67, 0.32, 46.33], [-7.83, 1.38, 45.25], [-7.83, 5.85, 44.68], [-7.83, 1.36, 42.99], [-5.99, 2.49, 42.42], [-9.68, 0.26, 41.35], [-9.68, 2.46, 39.99], [-9.68, 0.24, 38.94], [-7.83, 1.37, 38.37], [-9.68, 0.23, 36.65], [-7.83, 1.36, 36.09], [-7.83, 5.81, 35.03], [-7.83, 1.33, 33.68], [-5.97, 2.38, 32.62], [-9.66, 0.22, 32.09], [-9.79, 2.35, 30.38], [-9.57, 0.19, 29.78], [-7.85, 1.38, 28.86], [-7.83, 3.65, 46.33], [-5.99, 4.71, 45.25], [-5.99, 2.52, 44.68], [-5.99, 4.69, 42.99], [-4.14, 5.82, 42.42], [-7.83, 3.59, 41.35], [-7.83, 5.79, 39.99], [-7.83, 3.57, 38.94], [-5.99, 4.7, 38.37], [-7.83, 3.56, 36.65], [-5.99, 4.69, 36.09], [-5.99, 2.48, 35.03], [-5.97, 4.61, 33.67], [-4.13, 5.72, 32.6], [-7.85, 3.52, 32.04], [-7.81, 5.76, 30.45], [-7.84, 3.48, 29.81], [-6.08, 4.51, 28.98], [-0.45, 3.65, 46.33], [-9.68, 4.71, 45.25], [-9.67, 2.52, 44.68], [-9.68, 4.69, 42.99], [-7.83, 5.82, 42.42], [-0.45, 3.59, 41.35], [-0.45, 5.79, 39.99], [-0.45, 3.57, 38.94], [-9.68, 4.7, 38.37], [-0.45, 3.56, 36.65], [-9.68, 4.69, 36.09], [-9.68, 2.48, 35.03], [-9.68, 4.64, 33.68], [-7.83, 5.74, 32.65], [-0.47, 3.63, 32.02], [-0.44, 5.89, 30.31], [-0.42, 3.69, 29.77], [-9.58, 4.67, 28.98]], "largest_force_eV_per_A": 0.141}, "notes_on_the_results": {"warnings": ["Alone, the slab of PtF₄ has states deep in its gap, as a face that isn't fully reconstructed does. Its bare levels, the dipole and the work may therefore be far from a real surface's, and so may the line-up where the crystals hardly bond.", "The joined cell has next to no gap in r²SCAN, so the offsets depend on how the states there are filled.", "The joined cell has rearranged, moving an atom of F in PtF₄ by 2.1 Å and an atom of F in YOF by 2.1 Å, and another search could end elsewhere.", "The crystals have begun to react or mix, and the values include that. These atoms have lost at least half of their shortest bonds to their own crystal, and are bonded to the other: 1 F of YOF (from Y to Pt).", "Relaxation hadn't settled in the joined cell (0.14 eV/Å)."]}, "run_times": ["structure search with the learned potential PET-MAD and D3 (228 atoms): 977 s on 16 vCPUs (AMD EPYC).", "r²SCAN+rVV10 potentials and edges of a bulk crystal in our DFT code, 2 runs (6 to 10 atoms): 11 to 12 s each on 16 vCPUs (AMD EPYC).", "HSE06 band edges of a bulk crystal in our DFT code, 2 runs (6 to 10 atoms): 9 to 19 s each on 16 vCPUs (AMD EPYC).", "r²SCAN+rVV10 relaxation of a slab in our DFT code, 6 runs (108 to 228 atoms): 134 to 3,912 s each on 16 vCPUs (AMD EPYC, Intel Xeon).", "r²SCAN+rVV10 single point of a slab in our DFT code, 3 runs (108 to 228 atoms): 103 to 459 s each on 16 vCPUs (AMD EPYC, Intel Xeon)."]}